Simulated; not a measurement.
{"formula": "Cm(NO3)(OH)2", "space_group": "P2_1", "property": "orbital make-up of the electronic states", "method": {"name": "r²SCAN+rVV10, with Löwdin's projections of the states", "program": "our DFT code", "known_error": "In our tests on 61 crystals, our DFT code and VASP agreed within 0.05 eV on a centre and 1 point on a share nine times in ten, but another choice of orbitals often changes a share by 10 to 60% of itself, and typically moves a centre by 0.1 eV, or by 0.3 for an early metal's d and 0.7 for a metal's p."}, "notes": ["Our DFT code projects the states on free atoms' orbitals, made orthogonal by Löwdin's method, and our own script averages over energy, so counts and shares are approximate.", "A shell's centre is the mean energy of the middle 80% of its filled states, over all its element's atoms, and its marks are the means around their 10% and 90% points. Its count includes its share of the bonds, so a formally empty shell has one too.", "What a shell has below the lowest energy that is counted, as in the 2s bands of N, O and F, is left out, so its count can be short.", "Energies are from the valence-band top, and states are counted down to −12 eV. A shell may have gaps between its marks, so its centre is a mean and needn't be a level. Weight in a distant band can pull a mark far out, and the centre too.", "In reality the 5f states of Cm are much changed by spin–orbit coupling and by correlation, which are left out, so their figures are only a rough guide.", "The shares of the highest filled and the lowest empty state are means over any states that are degenerate with them. Those within 0.3 eV can differ, since a flatter band nearby can outweigh that state.", "The rest of the states lies in shells that aren't named, such as most elements' outer s, or in no orbital, as between the atoms. Most metals' empty p shells aren't projected on, so their neighbours' counts and shares take in part of that weight.", "The d shell of Cm is wide enough to take in part of the neighbours' states, so its weight in the filled states can be too high.", "The remaining notes are on the crystal's structure and ground state.", "Nearly all the compounds of Cm from which the hull is built are copies of like elements' compounds, so a missing competing phase is likelier than usual.", "The gap in r²SCAN+rVV10 is typically 20 to 30% too narrow, by our tests.", "With spin–orbit coupling a gap in r²SCAN+rVV10 is usually too narrow, so it needn't be nearer the real one than the gap without.", "r²SCAN+rVV10 can choose the wrong magnetic order, or give one to a crystal that really has none."], "values": {"filled_shells": {"Cm 6d": {"electrons_per_atom": 1.1, "centre_eV": -3.68, "lower_mark_eV": -7.9, "upper_mark_eV": -1.4}, "Cm 5f": {"electrons_per_atom": 7.1, "centre_eV": -0.62, "lower_mark_eV": -2.0, "upper_mark_eV": -0.2}, "N 2p": {"electrons_per_atom": 1.8, "centre_eV": -8.53, "lower_mark_eV": -9.0, "upper_mark_eV": -7.9}, "H 1s": {"electrons_per_atom": 0.3, "centre_eV": -5.82, "lower_mark_eV": -7.9, "upper_mark_eV": -4.7}, "O 2p": {"electrons_per_atom": 4.6, "centre_eV": -3.46, "lower_mark_eV": -8.4, "upper_mark_eV": -1.3}}, "shares_within_0.3_eV_of_the_valence_band_top_percent": {"Cm 5f": 71, "O 2p": 26, "Cm 6d": 1, "the rest": 1}, "shares_within_0.3_eV_of_the_conduction_band_bottom_percent": {"O 2p": 53, "N 2p": 38, "Cm 6d": 3, "Cm 5f": 2, "H 1s": 1, "the rest": 3}, "shares_of_the_highest_filled_state_percent": {"Cm 5f": 66, "O 2p": 30, "Cm 6d": 3, "the rest": 1}, "shares_of_the_lowest_empty_state_percent": {"O 2p": 52, "N 2p": 39, "Cm 6d": 3, "Cm 5f": 2, "H 1s": 1, "the rest": 4}}, "structure": {"cell": {"a": 6.284, "b": 3.801, "c": 7.671, "beta": 98.02}, "sites": [["Cm", "2a", 0.233, 0, 0.4017], ["N", "2a", 0.2804, 0.3877, 0.0621], ["H", "2a", 0.1077, 0.9947, 0.7644], ["H", "2a", 0.3356, 0.4795, 0.6904], ["O", "2a", 0.0281, 0.0021, 0.6467], ["O", "2a", 0.158, 0.1272, 0.065], ["O", "2a", 0.3139, 0.527, 0.9252], ["O", "2a", 0.3717, 0.502, 0.2105], ["O", "2a", 0.3769, 0.4936, 0.5736]], "relaxed_in": "r²SCAN+rVV10", "starting_structure": "a guess, made by putting other elements into another crystal's structure, with its cell estimated from like compounds, by learned potentials and a fit to DFT's volumes"}, "ground_state": {"method": "r²SCAN+rVV10", "program": "our DFT code", "energy_above_hull_meV_per_atom": 0, "magnetic_order": "antiferromagnetic"}, "run_times": {"this_property": ["Our DFT code, r²SCAN+rVV10 single point with density of states (36 atoms, 4×4×4 k-mesh, 576-point k-mesh for the density of states, spin-polarised): 9.6 min on 16 vCPUs (AMD EPYC)."]}}